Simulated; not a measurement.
{"reaction": "Ta(CH3O)5 + OH → Ta(CH3O)4(HCHO) + H2O", "what": "Abstraction in the gas: OH takes H from C.", "about": "One reaction of two uncharged molecules in the gas. The first is a precursor for atomic layer or chemical vapour deposition, a fragment of one or the product of its earlier exchanges, and the other a co-reactant, etchant, by-product or radical that it may meet. Such reactions run where doses overlap, and are only analogues of those on a surface. The reaction was listed by rule, so the same pair may react faster in another way, and its molecules may never have been made. Each is taken as a monomer, though some, such as BH3 and many of Al's, dimerise. Formulas show which atoms are joined, and no multiple bonds.", "method": {"program": "PySCF 2.15.1, in Gaussian basis sets with density fitting. Elements beyond Kr have scalar-relativistic core potentials, and lighter ones no relativity.", "search": "The learned potential OrbMol-v2 searched each molecule's shapes, conformers and spins. It sought the path from random guesses with the bonds half made, and by drawing the free molecules together, and followed each saddle down on both sides. Isomers of one complex are taken to interconvert freely.", "structures": "The lowest few forms of each molecule and the lowest path's saddles were relaxed in ωB97X-D3(BJ), in def2-TZVP with def2-SVP on C and H. So were that path's intermediates, and the reactants' complex and the deepest one where the potential binds them by over 34 kJ/mol, in one whole spin. That functional also gave the harmonic vibrations (by finite differences), the dipoles, the Mayer bond orders and the Hirshfeld charges, whose free atoms are spherical, spin-restricted Hartree–Fock ones.", "energies": "Single points on those structures in def2-TZVPD, with no counterpoise correction. ωB97M-V is the main method, and each molecule has the spin that is lowest in it. Open shells are unrestricted, and so is a singlet saddle, pair's complex or molecule with a partly filled d shell, where ωB97X-D3(BJ) finds that lower. Those states were tested for stability only in that functional, from which the others start. The d⁰ molecules of Cr, Ru and Os were tested too, unless a doubt says otherwise, but are taken as open shells only where all four functionals prefer that by 8 kJ/mol or more, since exact exchange favours it. Other singlet molecules are restricted and untested. r²SCAN has no exact exchange, and usually puts barriers too low. Spin–orbit coupling is left out, but for the levels of free O, OH and halogen atoms, which are from separate first-order PBE0 runs in our DFT code.", "thermal_terms": "Ideal gases at 1 bar, of rigid rotors with unscaled harmonic vibrations, each in one conformer. The entropy of modes under about 100 cm⁻¹ is damped by Grimme's formula. All the methods share these terms.", "rates": "Transition-state theory from the free reactants over each saddle, with Eckart's tunnelling. That is in series with their meeting, as hard spheres 5 Å across, and with the products' parting, by detailed balance with such a meeting (or for a single product, with its falling apart at kT/h). They're forward rates, in the limit of high pressure, with any complex in a steady state. An error of 10 kJ/mol changes one eightfold at 300 °C. The shared entropies' error can be tenfold too, and isn't in the spread."}, "known_errors": ["Against measurements on small molecules, ωB97M-V missed three of our five marks. Its reaction enthalpies are off by 7 kJ/mol on average (8%) in 27 cases with no transition metal, which passed, and by 20 (24%) in 14 with one, which missed. Its 16 rates of abstraction are off threefold on average, which passed. Its 12 other rates are off twentyfold, and their changes between like cases by 106%, which missed. The worst are its only two of transition metals: Ti(NMe2)4 with NH3 is ten million times too slow, for no known reason, and Fe(CO)4 with H2, which changes spin, 20,000 times too fast. Its 20 activation energies are off by 7 kJ/mol (42%), which missed. In that order CCSD(T), which lacks that Ti case, is off by 6%, 16%, elevenfold, eightfold and 21%. Four more cases have no calculated rate. Nearly all the rates are of silanes and germanes, and none is of Mo, W, Ru, Rh or Ir, nor of an exchange between centres, a silylation, an addition to an oxo or a transfer of O.", "In 47 random cases with a rate, most of them small, a separate search from other random starts gave one over ten times higher in 1 (2%), by 300,000 times, and over ten times lower in 2.", "DFT refines only the potential's lowest saddle for a stage, unless that fails. "], "molecules": {"Ta(CH3O)5": {"spin": "singlet", "reacting_bonds": ["C–H 1.10 Å, order 0.96"], "charges_e": ["Ta +0.87", "C -0.03"], "dipole_D": 1.15, "symmetry_number": 1}, "OH": {"spin": "doublet", "dipole_D": 1.75, "symmetry_number": 1}, "Ta(CH3O)4(HCHO)": {"spin": "doublet", "charges_e": ["Ta +0.88"], "dipole_D": 0.64, "symmetry_number": 1}, "H2O": {"spin": "singlet", "reacting_bonds": ["O–H 0.96 Å, order 1.00"], "dipole_D": 2.05, "symmetry_number": 2}}, "reaction_enthalpy_at_298_K_kJ_mol": {"ωB97M-V": -98.9, "PW6B95-D3(BJ)": -102.0, "PBE0-D3(BJ)": -102.7, "r²SCAN-D4": -108.6, "range": "9.7 kJ/mol, 9% of their mean size", "signs": "agree"}, "of_which_zero_point_kJ_mol": -4.6, "reaction_entropy_at_298_K_J_mol_K": 12.7, "ωB97M-V_reaction_free_energy_at_1_bar_kJ_mol": {"100 °C": -103.7, "200 °C": -105.1, "300 °C": -106.6, "400 °C": -108.1}, "paths": [{"whole_spin": "doublet", "tries": 88, "path": "The lowest found. A lower one may exist.", "stages": [{"no_barrier": "On the potential the free reactants can fall together into the products' complex with no barrier. ωB97X-D3(BJ) single points at 19 places on that approach, from +4 to -144 kJ/mol over those molecules in their lowest spins, show none over 4 kJ/mol, though one between two of them wouldn't show, and that functional and basis tend to bind more than ωB97M-V does."}], "lowest_complexes_found": [{"what": "the products' complex", "enthalpy_over_the_free_reactants_at_298_K_kJ_mol": {"ωB97M-V": -152.2, "PW6B95-D3(BJ)": -150.0, "PBE0-D3(BJ)": -150.8, "r²SCAN-D4": -162.8, "range": "12.8 kJ/mol, 8% of their mean size", "signs": "agree"}, "entropy_at_298_K_J_mol_K": -148.2, "parting": ["C–H 2.10 Å, order 0.16"], "forming": ["O–H 0.98 Å, order 0.90"], "other_bonds_between_the_two": ["Ta–O 2.36 Å, order 0.36"], "charge_on_the_first_reactants_atoms_e": 0.0, "spin_on_them": 0.97}, {"what": "the reactants' complex", "enthalpy_over_the_free_reactants_at_298_K_kJ_mol": {"ωB97M-V": -94.7, "PW6B95-D3(BJ)": -105.8, "PBE0-D3(BJ)": -100.3, "r²SCAN-D4": -127.3, "range": "32.6 kJ/mol, 30% of their mean size", "signs": "agree"}, "entropy_at_298_K_J_mol_K": -150.5, "parting": ["C–H 1.10 Å, order 0.95"], "forming": ["O–H 2.41 Å, order 0.02"], "other_bonds_between_the_two": ["Ta–O 1.97 Å, order 1.04"], "charge_on_the_first_reactants_atoms_e": 0.21, "spin_on_them": 1.0}]}], "rates": {"no_saddle": "The methods enter only by the reaction's free energy, so their agreement says nothing of the rate's error.", "°C": [100, 200, 300, 400], "log10_rate_constant_cm3_per_molecule_and_s": {"hard spheres": [-9.3, -9.2, -9.2, -9.1]}, "ωB97M-V_log10_chance_per_collision": [0.0, 0.0, 0.0, 0.0], "ωB97M-V_limited_at_300_°C_by": "the reactants' meeting, so this is only a ceiling, and the need to line up can make the real rate far lower"}, "run_times": ["search over shapes, conformers and spins, with the learned potential OrbMol-v2, 2 runs (25 to 26 atoms): 161 to 218 s each on 16 vCPUs (AMD EPYC).", "ωB97X-D3(BJ) relaxations and vibrations, and single points in four functionals, in PySCF, 2 runs (25 to 26 atoms): 2,160 to 6,049 s each on 16 vCPUs (AMD EPYC).", "search over shapes, conformers and spins, with the learned potential OrbMol-v2, 2 runs (2 to 3 atoms): 9 to 13 s each on 4 vCPUs (Intel Xeon).", "ωB97X-D3(BJ) relaxations and vibrations, and single points in four functionals, in PySCF, 2 runs (2 to 3 atoms): 7 to 18 s each on 4 vCPUs (AMD EPYC).", "search for a reaction's path, with the learned potential OrbMol-v2 (28 atoms): 890 s on 16 vCPUs (AMD EPYC).", "ωB97X-D3(BJ) single points along a path, in PySCF (28 atoms): 2,885 s on 16 vCPUs (AMD EPYC).", "ωB97X-D3(BJ) relaxation of a complex, its vibrations, and single points in four functionals, in PySCF, 2 runs (28 atoms): 4,725 to 7,422 s each on 16 vCPUs (AMD EPYC)."]}